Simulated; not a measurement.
{"material": "Fm-3m ThGe(100) on P2₁3 FeSi(100)", "family": "metals on semiconductors and insulators", "design": {"substrate": "FeSi", "film": "ThGe", "fit": 1}, "method": "One abrupt interface between two stoichiometric slabs in vacuum, at 0 K, with the film strained to the substrate. Indices are on the axes of each space group's standard setting. Each crystal was relaxed beforehand in r²SCAN+rVV10 in VASP. The learned potential PET-MAD ranked its faces and endings, and with D3 chose the arrangement, and but for magnetic metals and some other magnets set the film's thinning and inner displacements and each slab's far face, which DFT holds as they are. r²SCAN+rVV10 in our DFT code (PAW, 480 eV, dipole correction) relaxed up to 6 Å on each side of the interface, and the same atoms of each slab alone, for up to three pairs of endings. The values are those of the pair with the highest work of separation less the cost of its two cuts, which is the potential's less what the bare slabs gain in DFT. Band edges are those of the unstrained bulk crystals in HSE06, plus any spin–orbit shift from r²SCAN in VASP, lined up by the atoms' potentials in each slab's middle, and followed to the interface along any field there.", "check_against_measurements": {"summary": "The barriers were compared with published measurements on 249 pairs, whatever face was measured and with a pair's two barriers related by its measured gap, and were 0.45 eV off for electrons and 0.53 for holes (root mean square), with the largest misses on wide gaps. Their differences between two substrates under one metal beat predicting none, though for electrons only narrowly without the gaps of over 5 eV, but those between two metals on one substrate didn't: they were 0.44 eV off against 0.38, though 70% of those measured at 0.2 eV or more had the right sign. The works were compared with those of 62 pairs, mostly from liquid drops on ceramics or glass and then raised by 28% (the median by which the solid metals' calculated surface energies exceed their liquids' measured surface tensions), and were 0.76 J/m² too high on average, most of all on nitrides, SiC and diamond, and their differences were worse than predicting none (1.04 against 0.54 J/m²). The dipole is unchecked. Where two metals' barriers were calculated to differ by 0.65 eV or more, the measured difference was typically a third of that, so a ranking of metals is the calculation's, and may not hold in real contacts. The 25 electron barriers that were calculated at 0.6 eV or less, with 1.5 eV or more for holes, were 0.5 eV too low on average. About a fifth of the library was added after this comparison: most of its magnets, ordered alloys and semimetals, every crystal of over 24 atoms, and those with Pr, Nd or a noble gas. Eleven electron barriers with those metals, seven of them Cr's, were then 0.77 eV off, or 0.43 without Cr on BN, which was 2.2 eV too low. Three more were stopped unfinished.", "properties": {"electron barrier": {"bar": "missed, with an error in a change of substrate of 0.63 eV, against a bar of 0.40 and 1.31 for predicting no change", "least_change_taken_as_resolved": "0.65 eV"}, "hole barrier": {"bar": "missed, with an error in a change of substrate of 0.80 eV, against a bar of 0.40 and 1.71 for predicting no change", "least_change_taken_as_resolved": "0.8 eV"}}, "failed": {"a barrier's change between two metals on one substrate": "an error of 0.44 eV, against a bar of 0.40 and 0.38 for predicting no change", "work of separation": "an error in a change of 1.04 J/m², against a bar of 0.45 and 0.54 for predicting no change"}}, "known_limit": "Against measurements of liquid metals on crystals with a gap, this method's works of separation did worse than predicting no change. They are those of ideal, clean faces, and can be many times the measured ones, above all on diamond, SiC and nitrides.", "warnings": ["FeSi is taken to have no magnetic order, and so has no spin here, whether or not r²SCAN would give it a moment.", "Nothing tests how far the two crystals would react in time, or whether this interface could be grown. Other faces, endings or oxygen contents can give very different values."], "caution": "Some of these results are doubtful; see the notes after them.", "substrate": {"formula": "FeSi", "space_group": "P2_13", "lattice_lengths_A": [4.399, 4.399, 4.399], "face": "(100)", "cells_in_the_ending": 1, "outer_planes_before_relaxing": "FeSi, FeSi at 0.9 Å, FeSi at 2.2 Å", "on_the_relaxed_bare_face": "each element's outermost atom lies at a depth of 0.0 Å for Si and 0.0 Å for Fe", "hse06_gap_eV": 1.46, "r2scan_rvv10_gap_without_spin_orbit_coupling_eV": 0.33, "spin_orbit_coupling_included": false, "bare_ionisation_energy_eV": 5.31, "bare_electron_affinity_eV": 3.85}, "film": {"formula": "ThGe", "space_group": "Fm-3m", "lattice_lengths_A": [6.074, 6.074, 6.074], "face": "(100)", "cells_in_the_ending": 1, "outer_planes_before_relaxing": "ThGe, ThGe at 3.0 Å", "on_the_relaxed_bare_face": "each element's outermost atom lies at a depth of 0.0 Å for Ge and 0.1 Å for Th", "note": "The lattice lengths are the unstrained crystal's, and the bare levels the strained film's.", "bare_work_function_eV": 3.92}, "fit": "1 cell of ThGe(100) on 1 of FeSi(100), with [01-1] along [010], in 19.3 Å² and 52 atoms; the film is strained by +2.4% and +2.4% in the plane and −0.3% along its normal", "values": {"electron_barrier_eV": 0.8, "hole_barrier_eV": 0.66, "work_of_separation_J_per_m2": 3.36, "shortest_distance_across_A": 2.36, "interface_dipole_eV": -0.73}, "standard_errors": {}, "definitions": {"electron_barrier_eV": "The substrate's conduction edge less the Fermi level.", "hole_barrier_eV": "The Fermi level less the substrate's valence edge.", "work_of_separation_J_per_m2": "The energy to part the interface into two relaxed slabs, with the film still strained.", "shortest_distance_across_A": "The shortest distance between an atom of the substrate and one of the film.", "interface_dipole_eV": "How far joining raises the film's levels against the substrate's, from where a common vacuum level puts them."}, "search": ["the learned potential PET-MAD, with D3's dispersion, relaxed 32 placings, and has a work of separation of 3.65 J/m² for this one", "FeSi ends, before relaxing and in one cell of its face, in FeSi, FeSi at 0.9 Å, FeSi at 2.2 Å", "ThGe ends, before relaxing and in one cell of its face, in ThGe, ThGe at 3.0 Å"], "other_endings": [], "bonding": "shortest distance across 2.36 Å (Ge–Fe, the film's atom first); contacts within 1.17 times their covalent radii and 0.7 Å of both atoms' shortest: Ge–Fe 5.2 per nm² at 2.36 Å, Th–Fe 10.3 per nm² at 2.93–3.08 Å, Th–Si 15.5 per nm² at 3.10–3.34 Å", "structure": {"cell_A": [[4.399, 0.0, 0.0], [0.0, 4.399, 0.0], [0.0, 0.0, 48.0]], "symbols": "Fe Si Si Fe Fe Si Si Fe Fe Si Si Fe Fe Si Si Fe Fe Si Si Fe Fe Si Si Fe Fe Si Si Fe Fe Si Si Fe Fe Si Si Fe Fe Si Si Fe Fe Si Si Fe Th Ge Th Ge Th Ge Th Ge", "substrate_atoms": 44, "positions_from_the_learned_potential_A": [[1.69, 2.61, 7.06], [3.88, 1.78, 7.02], [1.8, 0.4, 7.69], [3.94, 3.94, 7.9], [0.48, 1.69, 9.13], [2.6, 2.6, 9.17], [0.4, 3.99, 9.99], [2.69, 0.49, 10.09], [1.71, 2.69, 11.29], [3.99, 1.8, 11.38], [1.8, 0.4, 12.18], [3.9, 3.9, 12.27], [0.5, 1.7, 13.48], [2.6, 2.6, 13.58], [0.4, 4.0, 14.38], [2.7, 0.5, 14.47], [1.7, 2.7, 15.68], [4.0, 1.8, 15.77], [1.8, 0.4, 16.58], [3.9, 3.9, 16.67], [0.5, 1.7, 17.88], [2.6, 2.6, 17.97], [0.4, 4.0, 18.78], [2.7, 0.5, 18.87], [1.7, 2.7, 20.08], [4.0, 1.8, 20.17], [1.8, 0.4, 20.98], [3.9, 3.9, 21.07], [0.5, 1.7, 22.28], [2.6, 2.6, 22.37], [0.4, 4.0, 23.18], [2.7, 0.5, 23.27], [1.7, 2.7, 24.48], [4.0, 1.8, 24.57], [1.79, 0.4, 25.37], [3.9, 3.9, 25.46], [0.5, 1.7, 26.67], [2.61, 2.6, 26.76], [0.4, 3.99, 27.58], [2.69, 0.5, 27.63], [1.72, 2.65, 28.86], [3.99, 1.8, 29.07], [1.65, 0.43, 29.71], [3.84, 3.98, 29.8], [0.26, 0.35, 40.82], [2.46, 2.55, 40.98], [2.46, 2.55, 37.9], [0.26, 0.35, 37.9], [0.26, 0.35, 34.91], [2.46, 2.56, 34.88], [2.36, 2.56, 31.83], [0.19, 0.33, 31.91]], "relaxed_positions_A": [[1.69, 2.61, 7.06], [3.88, 1.78, 7.02], [1.8, 0.4, 7.69], [3.94, 3.94, 7.9], [0.48, 1.69, 9.13], [2.6, 2.6, 9.17], [0.4, 3.99, 9.99], [2.69, 0.49, 10.09], [1.71, 2.69, 11.29], [3.99, 1.8, 11.38], [1.8, 0.4, 12.18], [3.9, 3.9, 12.27], [0.5, 1.7, 13.48], [2.6, 2.6, 13.58], [0.4, 4.0, 14.38], [2.7, 0.5, 14.47], [1.7, 2.7, 15.68], [4.0, 1.8, 15.77], [1.8, 0.4, 16.58], [3.9, 3.9, 16.67], [0.5, 1.7, 17.88], [2.6, 2.6, 17.97], [0.4, 4.0, 18.78], [2.7, 0.5, 18.87], [1.7, 2.7, 20.08], [4.0, 1.8, 20.17], [1.8, 0.4, 20.98], [3.9, 3.9, 21.07], [0.5, 1.7, 22.28], [2.6, 2.6, 22.37], [0.4, 4.0, 23.18], [2.7, 0.5, 23.27], [1.7, 2.7, 24.48], [4.0, 1.8, 24.57], [1.8, 0.4, 25.38], [3.91, 3.9, 25.46], [0.5, 1.7, 26.67], [2.61, 2.61, 26.77], [0.41, 3.99, 27.59], [2.7, 0.51, 27.64], [1.72, 2.64, 28.87], [3.99, 1.8, 29.07], [1.67, 0.41, 29.73], [3.86, 3.98, 29.84], [0.17, 0.33, 40.88], [2.38, 2.53, 41.04], [2.37, 2.53, 37.96], [0.17, 0.33, 37.96], [0.18, 0.34, 34.96], [2.36, 2.53, 34.95], [2.34, 2.53, 31.88], [0.15, 0.25, 32.0]], "largest_force_eV_per_A": 0.033}, "notes_on_the_results": {"warnings": ["Alone, the slab of FeSi has states deep in its gap, as a face that isn't fully reconstructed does. Its bare levels, the dipole and the work may therefore be far from a real surface's, and so may the line-up where the crystals hardly bond."]}, "run_times": ["structure search with the learned potential PET-MAD and D3 (52 atoms): 104 s on 16 vCPUs (AMD EPYC).", "r²SCAN+rVV10 potentials and edges of a bulk crystal in our DFT code (8 atoms): 6 s on 16 vCPUs (AMD EPYC).", "HSE06 band edges of a bulk crystal in our DFT code (8 atoms): 10 s on 16 vCPUs (AMD EPYC).", "r²SCAN+rVV10 relaxation of a slab in our DFT code, 3 runs (8 to 52 atoms): 29 to 169 s each on 16 vCPUs (Intel Xeon).", "r²SCAN+rVV10 single point of a slab in our DFT code, 3 runs (8 to 52 atoms): 19 to 216 s each on 16 vCPUs (Intel Xeon)."]}